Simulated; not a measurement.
{"fragment": "Al(CH3)2Cl", "formula": "AlC2H6Cl", "covered_by": "CH3*, about 8.6 a nm²", "face": "Al₃Ti(110)", "about": "Part of a network of reactions for the thermal atomic layer deposition of Al3Ti on itself. The slab was cut from the crystal at rev-vdW-DF2's lattice (a = 3.833, c = 8.610 Å), and is 8.1 Å thick, with its lowest 57% of atoms held and Al outermost. In rev-vdW-DF2 it had the lowest surface energy of 23 endings of 9 low-index faces that aren't polar, each in its smallest cell, at chemical potentials midway between those of the film's equilibria with its two neighbouring solids. In rev-vdW-DF2's tests of this slab with Cl, CO and an adatom, a finer k-mesh than the energies' moved an energy of adsorption by up to 0.03 eV (1.9%), a wider cell (where the site was the same) by 0.007 eV (0.5%), and more held layers by 0.07 eV (4.5%), where the percentages are of those energies' mean size.", "method": "Plane-wave PAW DFT. rev-vdW-DF2 made the structures and vibrations, from starts that learned potentials proposed, and r²SCAN+rVV10, optB88-vdW and RPBE are single points on those structures. optB88-vdW is close kin to rev-vdW-DF2, so their agreement shows little. RPBE has no dispersion, so it binds large fragments too weakly, to the slab and to each other. A star marks what is adsorbed. Energies are electronic, with no zero-point energy unless they say so. PET-MAD ran with D3 dispersion.", "no_result": "In DFT no start left it on the surface with the layer and the slab whole, and with no bond to a spectator that would count here as another species. That doesn't show that it can't bind.", "run_times": ["a search for a fragment's layers with the learned potential PET-MAD (172 atoms): 10,396 s on 16 vCPUs (AMD EPYC).", "anneals by molecular dynamics, and relaxations with a learned potential, and not DFT (132 atoms): 80 s on one shared H100.", "relaxations with a learned potential, and not DFT, 2 runs (132 to 142 atoms): 2 to 3 s each on one shared H100.", "rev-vdW-DF2 relaxation of a slab, 9 runs (132 to 142 atoms): 74 to 1,017 s each on 16 vCPUs (AMD EPYC, Intel Xeon).", "rev-vdW-DF2 single point on a slab, with a search for lower electronic states, 3 runs (132 atoms): 34 to 240 s each on 16 vCPUs (AMD EPYC).", "a search for a fragment's poses with the learned potential PET-MAD (94 atoms): 1,115 s on 16 vCPUs (Intel Xeon).", "a search for a fragment's poses among spectators with the learned potential PET-MAD (142 atoms): 1,124 s on 16 vCPUs (Intel Xeon).", "r²SCAN+rVV10 single point on a slab, with a search for lower electronic states (132 atoms): 198 s on 16 vCPUs (AMD EPYC).", "optB88-vdW single point on a slab, with a search for lower electronic states (132 atoms): 120 s on 16 vCPUs (Intel Xeon).", "RPBE single point on a slab, with a search for lower electronic states (132 atoms): 38 s on 16 vCPUs (AMD EPYC).", "rev-vdW-DF2 relaxation with a molecule's height held in the DFT code, with the learned potential PET-MAD choosing the steps (142 atoms): 455 s on 16 vCPUs (AMD EPYC)."]}